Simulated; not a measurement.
{"film": "amorphous In–Ga–Zn oxide (In:Ga:Zn = 2:1:3)", "defect": "an added O₂ molecule", "series": "O₂ molecules in amorphous In–Ga–Zn oxide (In:Ga:Zn = 2:1:3), from site to site", "method": "Plane-wave PAW DFT in our DFT code, at the one k-point (¼, ¼, ¼) and at the film's own fixed lattice. r²SCAN found the structures, with the middle of a smooth cutoff at 330 eV in the searches and then at 540 eV. HSE06, DD-PBE0 and HISS are single points at those structures, at 510 eV. DD-PBE0 has 1/ε∞ = 0.26 of exact exchange, by the film's calculated ε∞, and HISS is a double range-separated hybrid. An even number of electrons was relaxed without spin, and then tested for a lower magnetic state in r²SCAN, but not in the hybrids. \"HSE06, relaxed\" is no single point, but has each structure converged again in HSE06. At each charge DFT relaxed starting structures about the site. Where a first round of those gave a form of the wanted sort, with an even number of electrons, a learned potential proposed more. The lowest form of that sort was taken, which needn't be the lowest in the cell. Where hops were searched, it then settled, step by step, into any lower minimum that it reaches with its charge kept, either over less than 0.2 eV or, if that minimum is no hop away, by a way no higher than its lowest hop. The film wasn't annealed about it. The two added O stay bonded: as a molecule at 0, a superoxide at −1 and a peroxide at −2. Unlike other even forms, the molecule was relaxed with spin, as a triplet, and has to keep at least 1.4 of its spin of 2 on its own atoms. Two separate added O may lie lower, and so may the charge −4, as two oxide ions. The first starts lay within about 3.5 Å of the chosen O, and were followed wherever they relaxed to. No dispersion correction was added, which would lower a molecule's energy in the film. Its turning and rattling are treated as harmonic vibrations, which is crude in a wide void. A hop moves the defect by over 1.5 Å, or changes which anions are bonded to each other. It keeps its charge all the way, and in r²SCAN has a barrier back of at least 0.15 eV. Ways on which the charge leaves for a band weren't aimed at, and don't count. A hop may only cross the void that it's in, and leaving that can take several times as much, so the lowest doesn't show how mobile it is. It starts beside its cell's widest void, so the barriers to leaving that are probably higher than those between narrower places. Only the triplet's moves to other voids were aimed at, and at most sites only to those in which the molecule has at least 1.6 of its spin. That shuts out narrow voids, and any where it shares its spin with the film's O. A way counts if it keeps 1.4 at every minimum, though it may have less at a saddle. Splitting, or bonding to the film's O as a singlet, may be easier. A hop's barrier is r²SCAN's highest saddle over the start, with no zero-point energy or correction for images. Where it has several, those within 0.1 eV of that one were tested too, and some lower ones, as where its prefactor is large. Its rate adds the waiting time over any of them that lengthens the wait by a quarter or more in some method. An untested one may still be the slowest. A rate is along that one way, and counts no time in any minimum but the start. A hop's end may fall further. A single hop may be undone, so these aren't the activation energies of diffusion. Climbing-image nudged elastic bands (NEBs) ran towards the likeliest neighbouring minima. A saddle was sought at each hump, and any that converged was relaxed down both sides, until saddles, or NEBs with no hump, joined the two ends, or a few rounds had run. The lowest hops found are given, with each sort of end in turn. Rates are from harmonic transition-state theory with quantum modes and no thermal expansion, times Skodje and Truhlar's tunnelling factor for a parabolic barrier. A prefactor is one saddle's rate divided by exp(−barrier/kT), so it includes the zero-point energy, which the barrier leaves out. Every method's rate has r²SCAN's prefactor, in which any other mode within 15 cm⁻¹ of zero counts as 15. The modes are the whole cell's, at the lower cutoff. Structures and charges are r²SCAN's. A way that was still unjoined after a few rounds of NEBs was dropped, unless those put it under every joined hop, in which case more were run. In, Ga and Zn count as bonded to O, F or N within 2.65, 2.35 and 2.5 Å, and to Cl within 0.35 more. Two anions are bonded within 2.1 Å, or 2.3 with Cl. A metal's count of O leaves out an added O₂. Its bond to O is broken or made if it passes that length by 0.15 Å on both sides.", "film's_making": "The film is modelled by 7 cubic, periodic and stoichiometric cells of 162 atoms, with no surface and no hydrogen of their own. A learned potential cooled each from a melt, at 10 K/ps from 1,900 to 700 K, at no pressure. 3 more of this film's cells were dropped for beginning to crystallise. r²SCAN relaxed the cells to zero pressure, though a cube keeps a shear stress of about 1 GPa, and aged them: it put a vacancy (neutral, and +2) or a proton at each O, or a hydride beside each metal atom, relaxed, undid that and relaxed again, and kept any form that was over 0.04 eV lower with no O–O or metal–metal bond. A wider search can still find lower ones. A sputtered or ALD film isn't made so, and its structure may differ.", "known_errors": "At 14 sites of seven such defects in two compositions, r²SCAN's search was repeated with about twice the starts and paths. Two, of F and Cl in an O's place, found lower starts and hadn't ended. Of the others' 14 lowest barriers, eight stayed within 0.05 eV, and six fell, by 3 to 23%, so a lower hop is often missed. Converged again in cells four times as large, in r²SCAN at the lower cutoff, 13 barriers moved by 0.06 eV (root mean square; 4% of their mean), and one of them by about 20%. Another, which moves 26 atoms, didn't converge there. At the same structures, 94 r²SCAN barriers, none of them O₂'s, differed in VASP by 0.05 eV (root mean square; 4% of their mean), and the oxide ion's by 9%. Against the RPA at the same structures, 131 barriers of F, Cl, N₂ and the oxide ion differed by 8% in r²SCAN, 4% in HSE06, 5% in DD-PBE0 and 14% in HISS (root mean squares, over their mean of 1.3 eV). These defects' prefactors weren't tested, and nor was the harmonic approximation.", "lab_check": "We know of no measured barrier or rate that is surely this defect's, so these values are unchecked.", "cell": {"atoms": "In24 Ga12 Zn36 O90", "side_Å": 12.71, "film's_density_g/cm³": 6.06}, "site": "cell 5, site 91, an O that was chosen beside its cell's widest void", "charges": [{"charge": "0", "start": {"it_is": "a triplet O₂ molecule", "bonds": ["O–O at 1.221 Å"], "its_anions": [{"atom": "O", "its_metals_(and_how_many_O_each_has)": "Zn at 2.15 Å (3 O)", "Bader_charge_e": -0.14, "spin": 0.82}, {"atom": "O", "its_metals_(and_how_many_O_each_has)": "none", "Bader_charge_e": -0.05, "spin": 0.9}]}, "other_charges'_lowest_forms,_with_electrons_at_the_conduction_edge": {"−1": {"away_Å": 0.6, "over_this_start,_with_that_move_but_no_barrier_eV": {"r²SCAN": -0.33, "HSE06": -0.7, "DD-PBE0": -1.05, "HISS": -1.23, "HSE06, relaxed": -0.71}}, "−2": {"away_Å": 0.7, "over_this_start,_with_that_move_but_no_barrier_eV": {"r²SCAN": -0.23, "HSE06": -0.68, "DD-PBE0": -1.37, "HISS": -1.53, "HSE06, relaxed": -0.74}}}, "search": "12 relaxations at neighbouring places, 5 NEBs and 5 saddles, some of which may be the same", "hops": "None with a converged saddle, and its charge and spin kept all the way, was found within about 3.5 eV, which doesn't show that there is none.", "notes": ["In r²SCAN, HSE06, DD-PBE0, HISS and relaxed HSE06, another charge's lowest form lies under this one, so it may sooner change its charge in a film that has free electrons. Doing so in place may take more."]}], "note_on_the_runs": "A run of rough relaxations has up to four, with the time of all and the steps of the longest.", "run_times": ["rough r²SCAN relaxations of a search, in our DFT code, 3 runs (164 atoms): 609 to 2,411 s each on 8 vCPUs (AMD EPYC, Intel Xeon).", "rough r²SCAN bands, with their saddles and descents, in our DFT code, 5 runs (164 atoms): 643 to 3,745 s each on 8 vCPUs (AMD EPYC, AMD EPYC 9755)."]}